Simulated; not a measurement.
{"property": "local vibrational modes of a defect", "host": "bixbyite In₂O₃", "formula": "In2O3", "defect": "C on a site of O paired with W on a site of In", "symbol": "C_O–W_In", "charge": "+1", "space_group_of_the_host": "Ia-3", "series": ["Local modes of C on a site of O paired with another defect, in bixbyite In₂O₃", "Local modes of C_O–W_In in bixbyite In₂O₃, by charge", "Local modes of C_O–W_In(+1) across hosts"], "method": "Every value is calculated by DFT, and not measured, in the plane-wave PAW program VASP 6.6.1, and is in the meta-GGA r²SCAN unless it's under another method's name. The cell has 80 sites, on the lattice of r²SCAN in our DFT code, with one mean-value k-point, a cutoff of 500 eV and the PAW files C_GW_new, In_d, O_GW_new and W_sv_GW. Its charge has a uniform background, and its forces no correction for that. Each run began with a rough one in PBEsol, from neutral atoms, whose mismatch in charge can set off a BRMIX warning there. The form and spin that it starts from were the lowest at this charge in HSE06, in a search of many sites, shapes and spins in our DFT code, on an earlier build, in which this charge is stable for some Fermi levels. That leaves out states whose carrier spreads into the host's bands. Such a search misses a lower form in about 4% of cases. r²SCAN relaxed that start, and moved the light atom (C#1) by ±0.02 Å along three axes. The other force constants began as the perfect supercell's in r²SCAN, with guessed springs for new bonds. Those that a local mode needs were then calculated, by further moves along it, until at least 95% of it lay along calculated moves. That analysis is by our own code. To compare methods, the screened hybrid HSE06 and the GGAs PBEsol and RPBE were each set to relax the defect in that cell, and to move it there along the highest of those modes, up to three (only the highest of a degenerate set), allowing for a small change in their shape. All keep that one lattice. Each method's own would change its values. There is no dispersion term, spin–orbit coupling, temperature or zero-point expansion of the lattice.", "lab_check": "For modes of heavier atoms, r²SCAN passed a check against 45 measured lines in semiconductors, with none in an oxide. It found no mode for one. Its harmonic values of the rest were 2.0% off on average and 9% at worst, and its changes between defects in one host were 8% off, with the right sign in 269 of the 270 that were over 3%. HSE06 was about 2% off, and PBEsol and RPBE 3 to 4% too low. Over both H and heavier atoms, 45 isotope shifts were 4.6% off. Most of the measured lines were read in abstracts, reviews and tables, and no mode in a gap of the host's bands was among them.", "known_error": "In 95 defects in oxides, nitrides and other crystals with wide gaps, a cell of about twice this size changed local modes by 0.5% on average and 2.6% at most, but for one that relaxed otherwise. A 2×2×2 k-mesh changed those of about 120 defects by 0.2% on average and 3% at most. Harder PAW files at 950 eV changed 115 defects' modes by 0.5% on average and 7% at most. Moving every atom changed three defects' by at most 0.2%. A mode near a band's edge can count as local in one cell and not in another, and one can be missed if it's weakly localised, above all in a gap, or if it lies mostly on a displaced neighbour. Under 1,000 cm⁻¹ HSE06's values, which come from its forces, are now and then rough. ", "definitions": "A local mode here lies outside the perfect crystal's phonon bands (over 1% above their top, or in a gap and 2.5% clear of them), and has at least 30% of its kinetic energy on the light atoms and their neighbours. The defect's other atoms may have modes of their own, which are given apart, and only where they were calculated and lie over 2% above the bands. The point group is that of the atoms within about 3 Å of the defect, to 0.05 Å. Modes that it makes degenerate are given as one, at their mean, since the cell's shape and its k-points can split them, and can lower the point group too. Wavenumbers are harmonic unless they're called anharmonic, and are for each element's commonest isotope. Whether a mode shows in infrared absorption or Raman scattering isn't calculated. A light atom's force constants and own wavenumbers are with every other atom held, along its three principal axes, and aren't lines of a spectrum. Its quartiles are those of the wavenumbers among which its kinetic energy along that axis is shared once all atoms move. Inside the host's bands these are rough, since they rest mostly on the perfect crystal's force constants, and are no sharp lines. A small v is a vacancy.", "notes": ["The perfect host's force constants were calculated with the PAW file In_d_GW in place of In_d."], "structure_in_r²SCAN": {"shape": "One C lies on a 4-fold site of O, with 1 W at 1.83 Å, 3 In at 2.26 to 2.35 Å and 2 O at 2.71 to 2.83 Å. One W lies on a 6-fold site of In, with 1 C at 1.83 Å and 5 O at 1.93 to 2.38 Å. Those two atoms are 1.83 Å apart.", "point_group": "C1", "atoms_Å": {"C#1": "0.000 0.000 0.000", "W#2": "-0.811 -0.887 -1.375", "In#3": "1.656 -0.629 1.408", "In#4": "-0.874 1.559 1.403", "In#5": "1.314 1.573 -1.145", "O#6": "-1.796 -2.022 -0.117", "O#7": "0.341 -2.325 -2.048", "O#8": "-2.070 0.415 -2.057"}, "largest_force_left_eV/Å": 0.003}, "electrons_in_r²SCAN": {"net_spin_μB": 0, "least_gap_within_one_spin_at_the_k_point_eV": 1.88, "energies_of_other_net_spins_above_it_unrelaxed_eV": {"2 μB": 2.01}}, "top_of_the_host's_phonon_bands_in_r²SCAN": "628 cm⁻¹, from the force constants of a perfect cell of 160 sites. Those lack the long-range field of the longest longitudinal optical waves, which may lie higher, or in a gap. Without that field a gap among the optical bands can also close, and a mode in it then isn't listed.", "local_modes": [{"r²SCAN_wavenumber_cm⁻¹": 1001, "degeneracy": 1, "lies": "59% above the host's phonon bands", "motion": "It mainly stretches W#2–C#1.", "shares_of_its_kinetic_energy": {"C#1": 0.92, "W#2": 0.03}, "moves_for_a_longest_of_1": {"C#1": "0.44 0.47 0.76", "O#6": "-0.05 -0.05 0.05", "O#7": "0.06 -0.06 -0.02", "O#8": "-0.06 0.07 -0.03"}, "changes_of_bonds_with_those_moves": {"C#1–W#2": 1.05, "C#1–In#3": -0.68, "C#1–In#4": -0.63, "C#1–In#5": -0.19, "C#1–O#6": 0.74}, "direction_of_C#1's_move": "15° from a ⟨111⟩ direction", "isotopes_in_r²SCAN": [{"change": "¹³C in place of ¹²C at C#1", "wavenumber_cm⁻¹": 965, "shift_cm⁻¹": -36.1}], "by_method_cm⁻¹": {"r²SCAN": 1001, "HSE06": 1024, "PBEsol": 964, "RPBE": 987}, "methods'_range_as_%_of_their_mean": 6.0}, {"r²SCAN_wavenumber_cm⁻¹": 666, "degeneracy": 1, "lies": "6% above the host's phonon bands, but so near them that the longest longitudinal optical waves, which the cell lacks, may reach it", "motion": "It's mostly a motion of other atoms, with under a tenth of its kinetic energy on C#1.", "shares_of_its_kinetic_energy": {"O#6": 0.34, "O#8": 0.2, "O#7": 0.12}, "moves_for_a_longest_of_1": {"C#1": "0.02 0.00 -0.26", "W#2": "0.04 0.03 0.03", "O#6": "-0.57 -0.63 0.52", "O#7": "0.38 -0.42 -0.18", "O#8": "-0.60 0.46 -0.18"}, "changes_of_bonds_with_those_moves": {"C#1–W#2": -0.24, "C#1–In#3": 0.12, "C#1–In#4": 0.15, "C#1–In#5": -0.17, "C#1–O#6": 0.83}, "by_method_cm⁻¹": {"r²SCAN": 666, "HSE06": 673, "PBEsol": 648, "RPBE": 658}, "methods'_range_as_%_of_their_mean": 3.8}], "light_atoms_in_r²SCAN": [{"atom": "C#1", "neighbours_Å": {"W#2": 1.826, "In#3": 2.263, "In#4": 2.272, "In#5": 2.348, "O#6": 2.707}, "principal_axes": [{"axis": "-0.44 -0.46 -0.77", "force_constant_eV/Å²": 41.1, "own_wavenumber_cm⁻¹": 965, "quartiles_cm⁻¹": [1000, 1000, 1000]}, {"axis": "-0.54 -0.55 0.64", "force_constant_eV/Å²": 9.81, "own_wavenumber_cm⁻¹": 471, "quartiles_cm⁻¹": [350, 490, 560]}, {"axis": "-0.72 0.70 -0.01", "force_constant_eV/Å²": 8.67, "own_wavenumber_cm⁻¹": 443, "quartiles_cm⁻¹": [390, 430, 510]}]}], "bonds_by_method_Å": {"C#1–W#2": {"r²SCAN": 1.826, "HSE06": 1.815, "PBEsol": 1.845, "RPBE": 1.837}}, "host_crystal": {"primitive_cell_Å": ["5.0785 5.0785 5.0785", "5.0785 -5.0785 -5.0785", "-5.0785 5.0785 -5.0785"], "supercell_matrices": {"80 sites": [[1, 0, 1], [0, 1, 1], [-1, -1, 0]]}}, "run_times": ["r²SCAN relaxation, force constants and local modes, in VASP, in the small cell (80 atoms): 4,176 s on 16 vCPUs (AMD EPYC).", "HSE06 relaxation and displacements, in VASP, in the small cell (80 atoms): 3,548 s on 32 vCPUs (Intel Xeon).", "PBEsol relaxation and displacements, in VASP, in the small cell (80 atoms): 613 s on 16 vCPUs (AMD EPYC).", "RPBE relaxation and displacements, in VASP, in the small cell (80 atoms): 782 s on 16 vCPUs (AMD EPYC).", "r²SCAN single point at another spin, in VASP, in the small cell (80 atoms): 270 s on 16 vCPUs (AMD EPYC)."]}